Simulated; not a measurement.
{"material": "I4₁/a BaWO₄(001) on P-4m2 Ga₂AsP(001) [zincblende (100)]", "family": "junctions of semiconductors and insulators", "design": {"substrate": "Ga2AsP", "film": "BaWO4", "fit": 1}, "method": "One abrupt interface between two stoichiometric slabs in vacuum, at 0 K, with the film strained to the substrate. Indices are on the axes of each space group's standard setting. Each crystal was relaxed beforehand in r²SCAN+rVV10 in VASP. The learned potential PET-MAD ranked its faces and endings, and with D3 chose the arrangement, and but for magnetic metals and some other magnets set the film's thinning and inner displacements and each slab's far face, which DFT holds as they are. r²SCAN+rVV10 in our DFT code (PAW, 480 eV, dipole correction) relaxed up to 6 Å on each side of the interface, and the same atoms of each slab alone, for up to three pairs of endings. The values are those of the pair with the highest work of separation less the cost of its two cuts, which is the potential's less what the bare slabs gain in DFT. Band edges are those of the unstrained bulk crystals in HSE06, plus any spin–orbit shift from r²SCAN in VASP, lined up by the atoms' potentials in each slab's middle, and followed to the interface along any field there.", "check_against_measurements": {"summary": "The valence offsets were compared with published measurements on 103 pairs, whatever face was measured, and the conduction offsets on 40, many of them derived from measured gaps. They were 0.91 and 0.93 eV off (root mean square). Half of the valence offsets were within 0.38 eV, but 19 missed by over 1 eV, and the worst by 3.9 eV. Sorted afterwards, those with a face that is said to be made neutral by a partly filled plane, or with a warning of a field, did no better than predicting no change, and those with a gap of over 6 eV were about 1.2 eV off. The work and the dipole are unchecked. About a fifth of the library was added after this comparison: most of its magnets, ordered alloys and semimetals, every crystal of over 24 atoms, and those with Pr, Nd or a noble gas.", "properties": {"valence offset": {"bar": "missed, with a mean error in a change of 0.92 eV, against a bar of 0.35 and 1.76 for predicting no change", "least_change_taken_as_resolved": "0.95 eV"}, "conduction offset": {"bar": "missed, with a mean error in a change of 0.70 eV, against a bar of 0.35 and 1.42 for predicting no change", "least_change_taken_as_resolved": "0.95 eV"}}}, "warnings": ["Under this face, Ga₂AsP's ordered cell has planes with unlike shares of As and P, where a random alloy's are alike. So its bare levels and the values belong to this ordering and ending, and needn't be the alloy's.", "Ga₂AsP is a small ordered cell, which stands for a crystal whose mixed atoms are usually disordered. Its gap and band edges may differ from a random one's by a few tenths of an eV.", "Nothing tests how far the two crystals would react in time, or whether this interface could be grown. Other faces, endings or oxygen contents can give very different values."], "caution": "Some of these results are doubtful; see the notes after them.", "substrate": {"formula": "Ga2AsP", "space_group": "P-4m2", "lattice_lengths_A": [3.912, 3.912, 5.561], "face": "(001)", "cells_in_the_ending": 2, "outer_planes_before_relaxing": "Ga, P₂ at 1.3 Å, Ga₂ at 2.7 Å", "on_the_relaxed_bare_face": "each element's outermost atom lies at a depth of 0.0 Å for Ga, 0.2 Å for P and 3.1 Å for As", "hse06_gap_eV": 1.76, "r2scan_rvv10_gap_without_spin_orbit_coupling_eV": 1.45, "spin_orbit_coupling_included": true, "bare_ionisation_energy_eV": 5.08, "bare_electron_affinity_eV": 3.32}, "film": {"formula": "BaWO4", "space_group": "I4_1/a", "lattice_lengths_A": [5.609, 5.609, 12.56], "face": "(001)", "cells_in_the_ending": 1, "outer_planes_before_relaxing": "O₂, BaW at 1.0 Å, O₂ at 2.0 Å", "on_the_relaxed_bare_face": "each element's outermost atom lies at a depth of 0.0 Å for O, 0.9 Å for Ba and 1.0 Å for W", "note": "The lattice lengths are the unstrained crystal's, and the bare levels the strained film's.", "hse06_gap_eV": 6.22, "r2scan_rvv10_gap_without_spin_orbit_coupling_eV": 5.19, "spin_orbit_coupling_included": true, "bare_ionisation_energy_eV": 8.03, "bare_electron_affinity_eV": 1.81}, "fit": "1 cell of BaWO₄(001) on 2 of Ga₂AsP(001), with [010] along [110], in 30.6 Å² and 68 atoms; the film is strained by −1.4% and −1.4% in the plane and +0.6% along its normal", "values": {"valence_offset_eV": -4.6, "conduction_offset_eV": -0.15, "work_of_separation_J_per_m2": 0.84, "shortest_distance_across_A": 2.1, "interface_dipole_eV": -1.66, "alignment": "between types I and II, as the two conduction edges are nearly level"}, "standard_errors": {}, "definitions": {"valence_offset_eV": "The film's valence edge less the substrate's.", "conduction_offset_eV": "The film's conduction edge less the substrate's.", "work_of_separation_J_per_m2": "The energy to part the interface into two relaxed slabs, with the film still strained.", "shortest_distance_across_A": "The shortest distance between an atom of the substrate and one of the film.", "interface_dipole_eV": "How far joining raises the film's levels against the substrate's, from where a common vacuum level puts them."}, "search": ["the learned potential PET-MAD, with D3's dispersion, relaxed 32 placings of 2 pairs of endings, and has a work of separation of 0.87 J/m² for this one", "Ga₂AsP(001) is made neutral by a partly filled outer plane, and ends, before relaxing and in 2 cells of its face, in Ga, P₂ at 1.3 Å, Ga₂ at 2.7 Å", "BaWO₄ ends, before relaxing and in one cell of its face, in O₂, BaW at 1.0 Å, O₂ at 2.0 Å", "Ga₂AsP's indices are on its ordered cell's axes, and its (001) is the (100) face of its parent zincblende"], "other_endings": ["in the same DFT with Ga₂AsP ending in Ga, As₂ at 1.4 Å, Ga₂ at 2.9 Å, which ranks 0.07 J/m² behind: valence offset −4.65 eV, conduction offset −0.20 eV, dipole −1.56 eV and work of separation 0.76 J/m², with a bare ionisation energy of 4.94 eV for Ga₂AsP and O–Ga nearest across (its joined cell's furthest atom, of Ga, moved 0.81 Å)"], "bonding": "shortest distance across 2.10 Å (O–Ga, the film's atom first); contacts within 1.17 times their covalent radii and 0.7 Å of both atoms' shortest: O–Ga 6.5 per nm² at 2.10 Å, Ba–P 6.5 per nm² at 3.47 Å", "structure": {"cell_A": [[3.912, 3.912, 0.0], [-3.912, 3.912, 0.0], [0.0, 0.0, 53.76]], "symbols": "Ga As As Ga Ga P P Ga Ga As As Ga Ga P P Ga Ga As As Ga Ga P P Ga Ga As As Ga Ga P P Ga O O Ba W O O O O Ba W O O O O Ba W O O O O Ba W O O O O Ba W O O O O Ba W O O", "substrate_atoms": 32, "positions_from_the_learned_potential_A": [[-1.96, 3.92, 7.15], [3.59, 3.92, 7.27], [0.32, 3.92, 7.26], [0.0, 5.87, 8.79], [-0.0, 1.96, 8.79], [-1.96, 5.86, 10.17], [-1.95, 1.96, 10.17], [1.96, 3.91, 11.5], [-1.96, 3.91, 11.5], [0.0, 0.0, 12.94], [0.0, 3.91, 12.94], [0.0, 5.87, 14.38], [0.0, 1.96, 14.38], [1.96, 1.96, 15.72], [1.96, 5.87, 15.72], [1.96, 3.91, 17.06], [-1.96, 3.91, 17.06], [0.0, 0.0, 18.5], [0.0, 3.91, 18.5], [0.0, 5.87, 19.94], [0.0, 1.96, 19.94], [1.96, 1.96, 21.28], [1.96, 5.87, 21.28], [1.96, 3.91, 22.62], [-1.95, 3.91, 22.65], [-0.01, 7.8, 24.05], [0.02, 3.93, 24.05], [0.0, 5.86, 25.55], [0.0, 1.95, 25.45], [-2.02, 5.64, 26.86], [-1.89, 2.17, 26.86], [1.96, 3.91, 27.46], [1.64, 5.3, 46.61], [2.29, 2.49, 46.61], [-1.95, 3.9, 45.69], [1.96, 3.9, 45.59], [3.45, 4.26, 44.65], [0.47, 3.53, 44.65], [-1.42, 5.48, 43.51], [1.43, 6.23, 43.51], [0.0, 1.94, 42.5], [0.0, 5.86, 42.5], [0.36, 4.43, 41.49], [-0.35, 7.28, 41.5], [-2.31, 5.33, 40.35], [-1.6, 2.47, 40.35], [1.96, 3.9, 39.35], [-1.95, 3.9, 39.34], [-0.52, 4.26, 38.33], [-3.38, 3.55, 38.33], [-1.43, 1.59, 37.2], [1.43, 2.3, 37.2], [0.0, 5.86, 36.18], [0.0, 1.94, 36.19], [0.36, 0.52, 35.18], [-0.35, 3.37, 35.18], [1.61, 5.33, 34.04], [2.32, 2.47, 34.03], [-1.95, 3.9, 33.05], [1.96, 3.9, 33.04], [3.37, 4.31, 32.02], [0.56, 3.5, 32.02], [-1.35, 5.37, 30.72], [1.36, 6.35, 30.72], [0.0, 1.95, 29.85], [0.0, 5.86, 29.71], [0.55, 4.33, 28.9], [3.36, 3.47, 28.9]], "relaxed_positions_A": [[-1.96, 3.92, 7.15], [3.59, 3.92, 7.27], [0.32, 3.92, 7.26], [0.0, 5.87, 8.79], [-0.0, 1.96, 8.79], [-1.96, 5.86, 10.17], [-1.95, 1.96, 10.17], [1.96, 3.91, 11.5], [-1.96, 3.91, 11.5], [0.0, 0.0, 12.94], [0.0, 3.91, 12.94], [0.0, 5.87, 14.38], [0.0, 1.96, 14.38], [1.96, 1.96, 15.72], [1.96, 5.87, 15.72], [1.96, 3.91, 17.06], [-1.96, 3.91, 17.06], [0.0, 0.0, 18.5], [0.0, 3.91, 18.5], [0.0, 5.87, 19.94], [0.0, 1.96, 19.94], [1.96, 1.96, 21.28], [1.96, 5.87, 21.28], [1.96, 3.91, 22.61], [-1.96, 3.91, 22.63], [-0.02, 7.8, 24.05], [0.02, 3.94, 24.05], [0.0, 5.87, 25.55], [-0.0, 1.95, 25.44], [-2.03, 5.64, 26.88], [-1.89, 2.18, 26.88], [1.96, 3.91, 27.44], [1.64, 5.31, 46.59], [2.28, 2.49, 46.58], [-1.96, 3.9, 45.67], [1.96, 3.9, 45.57], [3.45, 4.27, 44.62], [0.47, 3.54, 44.63], [-1.42, 5.49, 43.48], [1.43, 6.23, 43.48], [0.0, 1.95, 42.48], [0.0, 5.86, 42.48], [0.36, 4.44, 41.47], [-0.35, 7.29, 41.47], [-2.31, 5.33, 40.33], [-1.6, 2.48, 40.33], [1.96, 3.91, 39.32], [-1.95, 3.91, 39.32], [-0.53, 4.26, 38.31], [-3.38, 3.55, 38.31], [-1.43, 1.6, 37.17], [1.43, 2.3, 37.17], [0.0, 5.86, 36.16], [0.0, 1.95, 36.16], [0.36, 0.52, 35.15], [-0.35, 3.38, 35.15], [1.61, 5.33, 34.01], [2.31, 2.48, 34.01], [-1.95, 3.91, 32.99], [1.96, 3.91, 33.01], [3.37, 4.31, 32.0], [0.55, 3.51, 32.0], [-1.37, 5.42, 30.77], [1.37, 6.31, 30.76], [0.0, 1.95, 29.78], [0.0, 5.87, 29.74], [0.51, 4.36, 28.89], [3.4, 3.46, 28.89]], "largest_force_eV_per_A": 0.058}, "notes_on_the_results": {"known_limit": "Our DFT code often warns that a k-mesh, which is shifted off Γ, lacks the crystal's symmetry. For 107 bulk crystals with that warning, the HSE06 gaps were within 0.1 eV of VASP's. Its effect on the slabs is untested. ", "warnings": ["Ga₂AsP's bare levels, and so the dipole, are those of its partly filled plane, and may be far from a real surface's. So may the line-up, where the crystals hardly bond."]}, "run_times": ["structure search with the learned potential PET-MAD and D3 (68 atoms): 152 s on 16 vCPUs (AMD EPYC).", "r²SCAN+rVV10 potentials and edges of a bulk crystal in our DFT code, 2 runs (4 to 12 atoms): 6 to 7 s each on 16 vCPUs (AMD EPYC, Intel Xeon).", "HSE06 band edges of a bulk crystal in our DFT code, 2 runs (4 to 12 atoms): 6 to 25 s each on 16 vCPUs (AMD EPYC, Intel Xeon).", "r²SCAN+rVV10 relaxation of a slab in our DFT code, 5 runs (32 to 68 atoms): 52 to 660 s each on 16 vCPUs (Intel Xeon).", "r²SCAN+rVV10 single point of a slab in our DFT code, 5 runs (32 to 68 atoms): 26 to 159 s each on 16 vCPUs (Intel Xeon)."]}